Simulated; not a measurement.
{"formula": "MgPdTi6S12", "space_group": "C2/m", "property": "plasma frequency and Fermi velocity", "method": {"name": "r²SCAN", "program": "The DFT code and BoltzTraP2 26.3.1", "known_error": "In our tests on 28 metals, its plasma frequencies missed the measured ones by 13% in the median and were mostly too high, most of all in the magnets Fe and FeSn, at 1.7 and 2.6 times the measured."}, "notes": ["BoltzTraP2 interpolated the bands from 446 irreducible k-points. The sums over the Fermi surface are at 300 K, without spin–orbit coupling. The plasma frequency is Drude's, unscreened. All electrons are taken to have one mean free path λ, which isn't calculated. Correlations that make electrons heavier are left out."], "values": {"plasma_frequency_eV": 1.99, "rms_fermi_velocity_1e5_m_per_s": 2.37, "resistivity_times_mean_free_path_1e-16_ohm_m2": 32.3, "lowest_plasma_frequency_eV": 1.46, "highest_plasma_frequency_eV": 2.29, "resistivity_times_mean_free_path_along_best_axis_1e-16_ohm_m2": 26.0, "resistivity_times_mean_free_path_along_worst_axis_1e-16_ohm_m2": 52.6}, "structure": {"cell": {"a": 13.51, "b": 10.269, "c": 5.938, "beta": 115.98}, "sites": [["Mg", "2a", 0, 0, 0], ["Pd", "2d", 0, 0.5, 0.5], ["Ti", "4i", 0.26, 0, 0.2549], ["Ti", "8j", 0.2467, 0.3337, 0.2539], ["S", "4i", 0.135, 0, 0.4641], ["S", "4i", 0.3709, 0, 0.0285], ["S", "8j", 0.1294, 0.3294, 0.4623], ["S", "8j", 0.1352, 0.1649, 0.967]], "relaxed_in": "r²SCAN", "starting_structure": "a guess, made by putting other elements into another crystal's structure, and relaxing or resizing it with learned potentials"}, "ground_state": {"method": "r²SCAN", "program": "dft", "energy_above_hull_meV_per_atom": 5, "magnetic_order": "none"}, "notes_on_the_results": {"notes": ["The plasma frequency is 2.29 eV along b, 2.14 at 10° from c and 1.46 at 10° from the normal to the bc plane, with a root mean square of 1.99. On their own k-mesh, these sums have 0.50 states per eV and atom at the Fermi level.", "The resistivity times λ is 26.0 × 10⁻¹⁶ Ω m² along b, 28.3 at 12° from c and 52.6 at 12° from the normal to the bc plane, with a harmonic mean of 32.3."]}, "run_times": {"this_property": ["r²SCAN single point with band energies, 5 runs (20 atoms, 147 k-points): from 24 s (bands at 72 k-points) to 45 s (bands at 320 k-points) on 16 vCPUs (AMD EPYC), summing to 3.1 min.", "BoltzTraP2, band interpolation and Boltzmann transport, 3 runs (20 atoms, 8 bands): from 3 s (72 irreducible k-points) to 4 s (446 irreducible k-points) on 4 vCPUs (AMD EPYC), summing to 11 s.", "Together these used 50 vCPU-minutes."]}}